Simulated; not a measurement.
{"series": "The 180° wall on (11-20), the Y wall, in LiNbO₃ alloyed with Ta, in arrangement 1", "what_changes": "the share of its Nb that is replaced", "about": "These values are gathered from the members' own records, and the series may have further members that aren't given here. A pair of members is compared in the methods that have both. The methods disagree on it if two put it in opposite orders, each by more than any stated margin, and it's otherwise too close to tell if one is within that margin. Signs are counted likewise. A percentage is null where the mean size is within the margin. Agreement between methods doesn't show that they're right.", "quantities": [{"quantity": "the wall's energy, in mJ/m²", "methods_and_checks": ["Plane-wave PAW DFT at 0 K in the DFT code. The structures are r²SCAN+rVV10's, and the other methods are single points on those, scaled to their own lattices. No directly measured wall energy was found to check these against."], "members": [{"member": "13.6%", "r²SCAN+rVV10": 156.0, "r²SCAN": 156.0, "PBEsol": 129.0, "LDA": 112.0, "HSE06": 156.0}, {"member": "25.0%", "r²SCAN+rVV10": 148.0, "r²SCAN": 147.0, "PBEsol": 121.0, "LDA": 106.0, "HSE06": 146.0}, {"member": "36.4%", "r²SCAN+rVV10": 136.0, "r²SCAN": 135.0, "PBEsol": 111.0, "LDA": 98.0, "HSE06": 134.0}, {"member": "50.0%", "r²SCAN+rVV10": 125.0, "r²SCAN": 124.0, "PBEsol": 102.0, "LDA": 91.0, "HSE06": 121.0}, {"member": "63.6%", "r²SCAN+rVV10": 112.0, "r²SCAN": 110.0, "PBEsol": 91.0, "LDA": 82.0, "HSE06": 107.0}, {"member": "75.0%", "r²SCAN+rVV10": 105.0, "r²SCAN": 103.0, "PBEsol": 86.0, "LDA": 78.0, "HSE06": 99.0}, {"member": "86.4%", "r²SCAN+rVV10": 91.0, "r²SCAN": 89.0, "PBEsol": 74.0, "LDA": 70.0, "HSE06": 83.0}], "agreement": {"margin": 10.0, "all methods": {"on_each_member's_sign": {"agree": 7, "disagree": 0}, "on_each_pair's_order": {"agree": 15, "disagree": 0, "too_close_to_tell": 6}}, "r²SCAN against r²SCAN+rVV10": {"on_each_member's_sign": {"agree": 7, "disagree": 0}, "on_each_pair's_order": {"agree": 19, "disagree": 0, "too_close_to_tell": 2}, "mean_difference": -1.29, "mean_absolute_difference_as_percent_of_the_mean_size": 1.0, "mean_absolute_difference_in_changes_between_members_as_percent_of_their_mean_size": 3.0}, "PBEsol against r²SCAN+rVV10": {"on_each_member's_sign": {"agree": 7, "disagree": 0}, "on_each_pair's_order": {"agree": 17, "disagree": 0, "too_close_to_tell": 4}, "mean_difference": -22.7, "mean_absolute_difference_as_percent_of_the_mean_size": 18.2, "mean_absolute_difference_in_changes_between_members_as_percent_of_their_mean_size": 16.4}, "LDA against r²SCAN+rVV10": {"on_each_member's_sign": {"agree": 7, "disagree": 0}, "on_each_pair's_order": {"agree": 15, "disagree": 0, "too_close_to_tell": 6}, "mean_difference": -33.7, "mean_absolute_difference_as_percent_of_the_mean_size": 27.0, "mean_absolute_difference_in_changes_between_members_as_percent_of_their_mean_size": 35.1}, "HSE06 against r²SCAN+rVV10": {"on_each_member's_sign": {"agree": 7, "disagree": 0}, "on_each_pair's_order": {"agree": 19, "disagree": 0, "too_close_to_tell": 2}, "mean_difference": -3.86, "mean_absolute_difference_as_percent_of_the_mean_size": 3.1, "mean_absolute_difference_in_changes_between_members_as_percent_of_their_mean_size": 11.5}}}, {"quantity": "the mean barrier to one step of the wall, in mJ/m²", "methods_and_checks": ["Plane-wave PAW DFT at 0 K in the DFT code. The structures are r²SCAN+rVV10's, and the other methods are single points on those, scaled to their own lattices. These barriers are for a periodic cell, and none has been checked against a measurement. In AlN eight defects' effects on one changed by 100% of their mean size, on average, in a cell of twice the area."], "members": [{"member": "13.6%", "r²SCAN+rVV10": 37.0, "r²SCAN": 37.0, "PBEsol": 30.0, "HSE06": 37.0}, {"member": "25.0%", "r²SCAN+rVV10": 34.0, "r²SCAN": 33.0, "PBEsol": 28.0, "HSE06": 33.0}, {"member": "36.4%", "r²SCAN+rVV10": 32.0, "r²SCAN": 30.0, "PBEsol": 26.0, "HSE06": 28.0}, {"member": "50.0%", "r²SCAN+rVV10": 31.0, "r²SCAN": 28.0, "PBEsol": 25.0, "LDA": 29.0, "HSE06": 25.0}, {"member": "63.6%", "r²SCAN+rVV10": 29.0, "r²SCAN": 27.0, "PBEsol": 24.0, "LDA": 27.0, "HSE06": 24.0}, {"member": "75.0%", "r²SCAN+rVV10": 29.0, "r²SCAN": 26.0, "PBEsol": 24.0, "LDA": 27.0, "HSE06": 23.0}, {"member": "86.4%", "r²SCAN+rVV10": 28.0, "r²SCAN": 25.0, "PBEsol": 23.0, "LDA": 27.0, "HSE06": 22.0}], "agreement": {"margin": 10.0, "all methods": {"on_each_member's_sign": {"agree": 7, "disagree": 0}, "on_each_pair's_order": {"agree": 0, "disagree": 0, "too_close_to_tell": 21}}, "r²SCAN against r²SCAN+rVV10": {"on_each_member's_sign": {"agree": 7, "disagree": 0}, "on_each_pair's_order": {"agree": 0, "disagree": 0, "too_close_to_tell": 21}, "mean_difference": -2.0, "mean_absolute_difference_as_percent_of_the_mean_size": 6.4, "mean_absolute_difference_in_changes_between_members_as_percent_of_their_mean_size": null}, "PBEsol against r²SCAN+rVV10": {"on_each_member's_sign": {"agree": 7, "disagree": 0}, "on_each_pair's_order": {"agree": 0, "disagree": 0, "too_close_to_tell": 21}, "mean_difference": -5.71, "mean_absolute_difference_as_percent_of_the_mean_size": 18.2, "mean_absolute_difference_in_changes_between_members_as_percent_of_their_mean_size": null}, "HSE06 against r²SCAN+rVV10": {"on_each_member's_sign": {"agree": 7, "disagree": 0}, "on_each_pair's_order": {"agree": 0, "disagree": 0, "too_close_to_tell": 21}, "mean_difference": -4.0, "mean_absolute_difference_as_percent_of_the_mean_size": 12.7, "mean_absolute_difference_in_changes_between_members_as_percent_of_their_mean_size": null}, "LDA against r²SCAN+rVV10": {"on_each_member's_sign": {"agree": 4, "disagree": 0}, "on_each_pair's_order": {"agree": 0, "disagree": 0, "too_close_to_tell": 6}, "mean_difference": -1.75, "mean_absolute_difference_as_percent_of_the_mean_size": 6.0, "mean_absolute_difference_in_changes_between_members_as_percent_of_their_mean_size": null}}}]}